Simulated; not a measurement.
{"property": "cleavage with guests", "host": "MoSi2", "host_structure": "C11b", "plane": "(0 0 1)", "guest": "W on Mo sites", "coverage": "2.44 per nm², which is 1 in 4 of the plane's own cells", "series": ["The cleavage of C11b MoSi2 on (0 0 1), with guests on Mo sites, 1 in 4 cells", "The cleavage of C11b MoSi2 on (0 0 1), with W on Mo sites"], "definition": "The guests lie in an ordered sheet at the cut. The work of separation is the energy to part the crystal at a cut, per unit area, and so is the sum of the two new faces' energies. The rigid one moves the two sides apart with no atom relaxed, and the traction is its slope with the opening. The relaxed work's change for each guest is the guest's energy on the new face less that in the crystal, which is the segregation energy in Rice and Wang's theory of embrittlement. A negative one weakens the crystal. The number of guests is fixed, as in a fast fracture, and every cell is neutral. The relaxed work takes them from their lowest form in the crystal to their lowest on a face, and the rigid one parts the crystal as it has relaxed around them. The rigid values are those of one cut. The cut one layer further along, or one that leaves the guests on the other half, can be weaker. Other defects of the same atoms in the crystal, such as an interstitial guest beside a vacancy, weren't searched, and may be lower. The z axis is the plane's normal, so a slab's upper face is (0 0 1).", "method": "r²SCAN in VASP 6.6.1 (a patched build), on 36 sites that are 11.7 Å thick, in a cell of 6.40 × 6.40 Å, with about 12.5 Å of vacuum once they're apart. The learned potential PET-MAD ranked the plane's cuts, of which r²SCAN's lowest was taken, and searched the clean faces for a reconstruction in this cell. It then relaxed the guest from the faces' outermost Mo sites, and from each sort of Mo site in the crystal, in 22 relaxations. r²SCAN relaxed the lowest forms, and every value and structure here is DFT's. In the crystal the plane's lattice and the cell's lean were held, and its height relaxed on the coarser mesh, so the traction at no opening isn't quite zero. Moments were tried with the guest in the crystal and on a face. In the guest's relaxations, the host's own atoms were given moments only on a face whose clean form has some. Proposed forms in which a layer peels off were left out, since in a metastable crystal they begin another phase. So were clean faces on which the search's heat or hard shakes had put an atom on another element's site, or sunk one metal below another, which takes diffusion. The slab's middle, with 12 of its atoms, was held as in the crystal. The rest was relaxed on 16 k-points, and the energy is on 49 k-points, with Methfessel–Paxton smearing of 0.2 eV and, where its faces differ, a dipole correction. A relaxation had that only if the slab has a gap and its two vacuum levels differ by over 1 eV. The closed cell has the same points in the plane, and its cut was opened by lengthening its third vector, with fewer points along that as it opens, which can move the curve's tail by up to 3% of the work. All values are from plane waves to 600 eV and the PAW datasets Mo_sv_GW, Si and W_sv_GW. Stresses were corrected for the basis's Pulay stress. Moments, parallel on each face, were tried on any d elements among the atoms that lose bonds. A magnetic state is given if it's over 4 meV lower, so where moments are just setting in, a traction can be too high by a few per cent of the peak. PBEsol, RPBE and r²SCAN+rVV10 repeated the key energies, and the traction at r²SCAN's peak, as single points on its structures, strained to their own lattices, but for r²SCAN+rVV10, which is on r²SCAN's. The other functionals had the starting moments of r²SCAN's magnetic states, and tried no others. Bader's charges are from critic2. Neighbours are listed out to 3.14 Å, or to 1.22 times the nearest one's distance if that is more, and gaps are those on the k-mesh. There is no spin–orbit coupling, zero-point motion or temperature.", "known_errors": "Values of this sort haven't been checked against measurements. In a few tests, a finer k-mesh, a thicker slab or single points in a second code, our DFT code, moved a guest's change in the relaxed work by about 0.01 eV, or under 1% of its cell's work. A harder search of 9 random cases moved none by over 0.01 eV. Those forms are included, but a face, or a guest on a site, may have a lower one too. The changes in the rigid work and the traction depend far more on the guest's form, and on how it lies to the cut: with N in AlN, two equally low forms give the first as 0.0 and −1.0 eV. ", "change_in_the_relaxed_work_eV_per_guest": {"r2SCAN": 0.15, "PBEsol": 0.13, "RPBE": 0.13, "r2SCAN+rVV10": 0.16}, "agreement_on_that_change": "The methods agree on the sign. They span 0.03 eV, or 21% of their mean size.", "change_in_the_relaxed_work_percent": {"r2SCAN": 1.2, "PBEsol": 1.0, "RPBE": 1.2, "r2SCAN+rVV10": 1.1}, "change_in_the_rigid_work_eV_per_guest": {"r2SCAN": 0.12, "PBEsol": 0.1, "RPBE": 0.11, "r2SCAN+rVV10": 0.13}, "change_in_the_peak_traction_percent": {"r2SCAN": 0.9, "PBEsol": 0.7, "RPBE": 0.8, "r2SCAN+rVV10": 0.9}, "agreement_on_the_traction's_change": "Every method is within 1.5 percentage points of zero.", "relaxed_work_of_separation_J_per_m2": {"with_guests": {"r2SCAN": 4.99, "PBEsol": 5.32, "RPBE": 4.4, "r2SCAN+rVV10": 5.54}, "clean": {"r2SCAN": 4.93, "PBEsol": 5.27, "RPBE": 4.35, "r2SCAN+rVV10": 5.48}}, "peak_traction_GPa": {"with_guests": {"r2SCAN": 35.7, "PBEsol": 36.1, "RPBE": 32.5, "r2SCAN+rVV10": 36.6}, "clean": {"r2SCAN": 35.4, "PBEsol": 35.8, "RPBE": 32.2, "r2SCAN+rVV10": 36.3}}, "cut": {"bonds_broken_in_the_cell": "8 Mo–Si of 2.62 Å, 16 Si–Si of 2.63 Å", "outermost_atoms": "4 Si on both faces", "gap_between_its_atomic_planes_ang": 1.33}, "perfect_crystal_r2SCAN": {"space_group": "I4/mmm (139)", "conventional_cell_to_which_the_indices_refer": {"a_ang": 3.202, "c_ang": 7.817}, "atoms": [{"element": "Si", "neighbours_ang": "1 Si at 2.575, 4 Mo at 2.605, 1 Mo at 2.621, 4 Si at 2.628", "bader_charge_e": -0.05}, {"element": "Mo", "neighbours_ang": "8 Si at 2.605, 2 Si at 2.621", "bader_charge_e": 0.09}]}, "guest_in_the_crystal_r2SCAN": {"distance_from_the_cut's_middle_ang": 1.95, "neighbours_ang": "8 Si at 2.606, 2 Si at 2.621", "bader_charge_e": 0.01, "expansion_along_the_normal_ang": -0.01, "starts_on_the_coarser_mesh": [{"start": "one of the search's", "ended": "as the one given"}], "structure": {"cell_ang": [[6.404, 0.0, 0.0], [0.0, 6.404, 0.0], [-1.601, -1.601, 11.72]], "atoms_ang": ["Si 0.000 0.000 0.667", "Mo 1.601 -1.601 1.953", "Si 0.000 0.000 3.240", "Si 1.601 -1.601 4.573", "Mo 3.202 -3.202 5.861", "Si 1.601 -1.601 7.145", "Si 3.201 -3.201 8.479", "Si 3.201 -3.201 11.055", "Si 0.000 3.202 0.668", "Mo 1.601 1.601 1.953", "Si 0.000 3.202 3.240", "Si 1.601 1.601 4.574", "Mo 3.202 0.000 5.861", "Si 1.601 1.601 7.146", "Si 3.201 -0.001 8.479", "Mo 4.803 -1.601 9.767", "Si 3.201 -0.001 11.055", "Si 3.202 0.000 0.669", "Mo 4.803 -1.601 1.953", "Si 3.202 0.000 3.241", "Si 4.803 -1.601 4.574", "Mo 6.405 -3.202 5.861", "Si 4.803 -1.601 7.146", "Si 6.405 -3.201 8.479", "Mo 8.005 -4.803 9.767", "Si 6.405 -3.201 11.055", "Si 3.202 3.202 0.667", "Mo 4.803 1.601 1.953", "Si 3.202 3.202 3.240", "Si 4.803 1.601 4.573", "Mo 6.404 0.000 5.861", "Si 4.803 1.601 7.146", "Si 6.405 -0.001 8.479", "Mo 8.005 -1.601 9.767", "Si 6.405 -0.001 11.055", "W 4.803 -4.803 9.767"]}}, "guest_on_a_face_r2SCAN": {"face": "upper", "height_over_the_host's_outermost_atom_ang": -1.22, "neighbours_ang": "4 Si at 2.568, 1 Si at 2.584, 4 Si at 2.600", "bader_charge_e": 0.0, "work_function_eV": 4.59, "starts_on_the_coarser_mesh": [{"start": "one of the search's", "ended": "as the one given"}], "structure": {"cell_ang": [[6.404, 0.0, 0.0], [0.0, 6.404, 0.0], [0.0, 0.0, 22.9]], "atoms_ang": ["Si 0.001 -0.001 6.363", "Mo 1.602 -1.602 7.571", "Si 0.001 0.000 8.849", "Si 1.602 -1.602 10.159", "Mo 3.203 -3.203 11.446", "Si 1.602 -1.602 12.734", "Si 3.202 -3.201 14.043", "Si 3.205 -3.204 16.534", "Si 0.001 3.202 6.363", "Mo 1.602 1.600 7.570", "Si 0.001 3.201 8.849", "Si 1.602 1.600 10.159", "Mo 3.203 -0.001 11.446", "Si 1.602 1.600 12.734", "Si 3.202 -0.002 14.043", "Mo 4.804 -1.602 15.318", "Si 3.205 0.001 16.534", "Si 3.203 -0.001 6.363", "Mo 4.804 -1.602 7.570", "Si 3.203 0.000 8.849", "Si 4.804 -1.602 10.159", "Mo 6.405 -3.203 11.446", "Si 4.804 -1.602 12.734", "Si 6.407 -3.201 14.043", "Mo 8.006 -4.804 15.318", "Si 6.404 -3.204 16.534", "Si 3.203 3.202 6.363", "Mo 4.804 1.600 7.569", "Si 3.203 3.201 8.849", "Si 4.804 1.600 10.159", "Mo 6.405 -0.001 11.446", "Si 4.804 1.600 12.734", "Si 6.407 -0.002 14.043", "Mo 8.006 -1.602 15.333", "Si 6.404 0.001 16.534", "W 4.804 -4.804 15.318"]}}, "clean_slab_r2SCAN": {"work_function_eV": 4.6, "largest_move_from_the_crystal's_sites_ang": 0.11}, "rigid_opening_with_guests_r2SCAN": {"columns": ["opening_ang", "energy_J_per_m2", "traction_GPa"], "rows": ["0 | 0.0 | -0.09", "0.25 | 0.404 | 27.6", "0.45 | 1.043 | 34.8", "0.58 | 1.502 | 35.7", "0.65 | 1.75 | 35.4", "0.9 | 2.599 | 32.1", "1.4 | 3.89 | 18.9", "2.2 | 4.733 | 5.13", "apart | 5.088 | –"]}, "rigid_opening_clean_r2SCAN": {"columns": ["opening_ang", "energy_J_per_m2", "traction_GPa"], "rows": ["0 | 0.0 | 0.0", "0.25 | 0.401 | 27.4", "0.45 | 1.034 | 34.5", "0.58 | 1.489 | 35.4", "0.65 | 1.736 | 35.1", "0.9 | 2.577 | 31.8", "1.4 | 3.857 | 18.7", "2.2 | 4.687 | 5.09", "apart | 5.039 | –"]}, "run_times": ["r²SCAN relaxation of the crystal, in VASP (3 atoms): 440 s on 16 vCPUs (AMD EPYC).", "a search of cuts and their faces on the learned potential PET-MAD (9 atoms): 59 s on 16 vCPUs (Intel Xeon).", "r²SCAN relaxation of a slab, in VASP (9 atoms): 159 s on 16 vCPUs (Intel Xeon).", "r²SCAN trial of moments, in VASP (9 atoms): 284 s on 16 vCPUs (AMD EPYC).", "r²SCAN relaxation of a slab, from a shake, in VASP (9 atoms): 330 s on 16 vCPUs (AMD EPYC).", "a search of faces in a wider cell on the learned potential PET-MAD (36 atoms): 459 s on 16 vCPUs (AMD EPYC).", "r²SCAN relaxation of a slab, in VASP, 2 runs (36 atoms): 299 to 671 s each on 32 vCPUs (AMD EPYC, Intel Xeon).", "r²SCAN trial of moments, in VASP, 3 runs (36 atoms): 539 to 1,728 s each on 32 vCPUs (AMD EPYC, Intel Xeon).", "r²SCAN relaxation of a slab, from a shake, in VASP (36 atoms): 1,895 s on 32 vCPUs (AMD EPYC).", "a search of a guest's sites on the learned potential PET-MAD (36 atoms): 85 s on 16 vCPUs (Intel Xeon).", "r²SCAN single point of the closed cell, in VASP, 3 runs (36 atoms): 225 to 502 s each on 32 vCPUs (AMD EPYC, Intel Xeon).", "r²SCAN single point of a slab, in VASP, 4 runs (36 atoms): 482 to 2,821 s each on 32 vCPUs (AMD EPYC, Intel Xeon).", "r²SCAN single point of a partly opened cut, in VASP, 14 runs (36 atoms): 484 to 1,000 s each on 32 vCPUs (AMD EPYC, Intel Xeon).", "PBEsol relaxation of the crystal, in VASP (3 atoms): 74 s on 16 vCPUs (AMD EPYC).", "PBEsol single point of the closed cell, in VASP, 2 runs (36 atoms): 348 to 563 s each on 32 vCPUs (AMD EPYC).", "PBEsol single point of a slab, in VASP, 4 runs (36 atoms): 273 to 567 s each on 32 vCPUs (AMD EPYC).", "PBEsol single point of a partly opened cut, in VASP, 2 runs (36 atoms): 374 to 450 s each on 32 vCPUs (AMD EPYC, Intel Xeon).", "RPBE relaxation of the crystal, in VASP (3 atoms): 117 s on 16 vCPUs (AMD EPYC).", "RPBE single point of the closed cell, in VASP, 2 runs (36 atoms): 337 to 433 s each on 32 vCPUs (AMD EPYC).", "RPBE single point of a slab, in VASP, 4 runs (36 atoms): 384 to 823 s each on 32 vCPUs (AMD EPYC).", "RPBE single point of a partly opened cut, in VASP, 2 runs (36 atoms): 376 to 514 s each on 32 vCPUs (AMD EPYC, Intel Xeon).", "r²SCAN+rVV10 single point of the closed cell, in VASP, 2 runs (36 atoms): 319 to 371 s each on 32 vCPUs (AMD EPYC).", "r²SCAN+rVV10 single point of a slab, in VASP, 4 runs (36 atoms): 496 to 885 s each on 32 vCPUs (AMD EPYC).", "r²SCAN+rVV10 single point of a partly opened cut, in VASP, 2 runs (36 atoms): 942 to 977 s each on 32 vCPUs (AMD EPYC, Intel Xeon).", "r²SCAN relaxation of the crystal with its guest, in VASP (36 atoms): 347 s on 32 vCPUs (AMD EPYC)."]}